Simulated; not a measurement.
{"series": "Wet etching by HF with H₃O⁺, with 3 further water molecules: Si(OH)₃ bound to a glass's dopant through O", "what_changes": "the group that leaves", "about": "These values are gathered from the members' own records, and the series may have further members that aren't given here. A pair of members is compared in the methods that have both. The methods disagree on it if two put it in opposite orders, each by more than any stated margin, and it's otherwise too close to tell if one is within that margin. Signs are counted likewise. A percentage is null where the mean size is within the margin. Agreement between methods doesn't show that they're right.", "quantities": [{"quantity": "the free-energy barrier at 25 °C, in kJ/mol, as the largest rise from the separate reactants, their complex or an intermediate", "methods_and_checks": ["Each cluster is a free molecule, whose name gives the bond that breaks after a dash, or as atoms 1 and 2 of its SMILES, and one step's rate isn't a film's etch rate. The functionals' values are def2-TZVPD single points by PySCF 2.15.1, in SMD water unless another continuum is named, on B3LYP-D4's structures, which a learned potential proposed, and with B3LYP-D4's vibrations. Any CCSD(T) is Psi4 1.11's DLPNO, with MP2's correction to the basis limit and ωB97M-V's solvation. The separate reactants are the cluster alone, and the etchant with its waters, each at 1 mol/L but for water, which is pure. Every method's barrier is along the path whose top is the lowest found by ωB97M-V, though it may start from a minimum beside that path, and every method's highest free energy is on that same path, which needn't be the lowest by the other methods. These calculations missed their check against measurements. ωB97M-V's barriers are 13 kJ/mol (17%) off on average for molecules in water, and order 49 of 53 clearly different pairs rightly, but its differences are about as far off as the measured ones are large. Against films' etch rates it's 27 kJ/mol (30%) off for Si, Ge and their compounds, and 44 (54%) too low for metals' oxides. It orders only 24 of 35 clear pairs of films rightly, and wrongly makes nitride faster than silica in dilute HF, and Ge slower than Si in H₂O₂.", "The etchant's parts start together, and the cost of bringing them together from a dilute bath is left out."], "members": [{"member": "Si(OH)₃–OSi(OH)₃", "note": "Associative. Its zero leaves out the coming together of HF and H₃O⁺ from a dilute bath, whose free energy is +21 kJ/mol by ωB97M-V at 1 mol/L, from three waters round each.", "ωB97M-V": 58.0, "PBE0-D3(BJ)": 58.3, "r²SCAN-D4": 52.3, "LC-ωPBE-D3(BJ)": 63.3, "CCSD(T)": 66.4, "ωB97M-V in C-PCM": 54.9}, {"member": "Si(OH)₃–OB(OH)₂", "note": "Associative. Its zero leaves out the coming together of HF and H₃O⁺ from a dilute bath, whose free energy is +21 kJ/mol by ωB97M-V at 1 mol/L, from three waters round each.", "ωB97M-V": 57.1, "PBE0-D3(BJ)": 58.5, "r²SCAN-D4": 53.3, "LC-ωPBE-D3(BJ)": 62.0, "ωB97M-V in C-PCM": 54.6}, {"member": "Si(OH)₃–OB(OH)₃⁻", "note": "Associative. Its zero leaves out the coming together of HF and H₃O⁺ from a dilute bath, whose free energy is +21 kJ/mol by ωB97M-V at 1 mol/L, from three waters round each.", "ωB97M-V": 50.2, "PBE0-D3(BJ)": 53.8, "r²SCAN-D4": 48.4, "LC-ωPBE-D3(BJ)": 51.0, "ωB97M-V in C-PCM": 54.1}, {"member": "Si(OH)₃–OPO(OH)₂", "note": "Associative. Its zero leaves out the coming together of HF and H₃O⁺ from a dilute bath, whose free energy is +21 kJ/mol by ωB97M-V at 1 mol/L, from three waters round each.", "ωB97M-V": 31.8, "PBE0-D3(BJ)": 33.4, "r²SCAN-D4": 29.8, "LC-ωPBE-D3(BJ)": 34.6, "CCSD(T)": 39.9, "ωB97M-V in C-PCM": 40.1}, {"member": "Si(OH)₃–OAs(OH)₂", "note": "Associative. Its zero leaves out the coming together of HF and H₃O⁺ from a dilute bath, whose free energy is +21 kJ/mol by ωB97M-V at 1 mol/L, from three waters round each.", "ωB97M-V": 50.6, "PBE0-D3(BJ)": 52.6, "r²SCAN-D4": 47.1, "LC-ωPBE-D3(BJ)": 53.9, "ωB97M-V in C-PCM": 52.2}, {"member": "Si(OH)₃–OGe(OH)₃", "note": "Associative. Its zero leaves out the coming together of HF and H₃O⁺ from a dilute bath, whose free energy is +21 kJ/mol by ωB97M-V at 1 mol/L, from three waters round each.", "ωB97M-V": 56.8, "PBE0-D3(BJ)": 55.7, "r²SCAN-D4": 50.1, "LC-ωPBE-D3(BJ)": 60.9, "ωB97M-V in C-PCM": 67.1}], "agreement": {"margin": 4.0, "all methods": {"on_each_member's_sign": {"agree": 6, "disagree": 0}, "on_each_pair's_order": {"agree": 5, "disagree": 0, "too_close_to_tell": 10}}, "PBE0-D3(BJ) against ωB97M-V": {"on_each_member's_sign": {"agree": 6, "disagree": 0}, "on_each_pair's_order": {"agree": 9, "disagree": 0, "too_close_to_tell": 6}, "mean_difference": 1.3, "mean_absolute_difference_as_percent_of_the_mean_size": 3.3, "mean_absolute_difference_in_changes_between_members_as_percent_of_their_mean_size": 18.2}, "r²SCAN-D4 against ωB97M-V": {"on_each_member's_sign": {"agree": 6, "disagree": 0}, "on_each_pair's_order": {"agree": 8, "disagree": 0, "too_close_to_tell": 7}, "mean_difference": -3.92, "mean_absolute_difference_as_percent_of_the_mean_size": 7.7, "mean_absolute_difference_in_changes_between_members_as_percent_of_their_mean_size": 22.7}, "LC-ωPBE-D3(BJ) against ωB97M-V": {"on_each_member's_sign": {"agree": 6, "disagree": 0}, "on_each_pair's_order": {"agree": 11, "disagree": 0, "too_close_to_tell": 4}, "mean_difference": 3.53, "mean_absolute_difference_as_percent_of_the_mean_size": 7.0, "mean_absolute_difference_in_changes_between_members_as_percent_of_their_mean_size": 18.7}, "ωB97M-V in C-PCM against ωB97M-V": {"on_each_member's_sign": {"agree": 6, "disagree": 0}, "on_each_pair's_order": {"agree": 7, "disagree": 0, "too_close_to_tell": 8}, "mean_difference": 3.08, "mean_absolute_difference_as_percent_of_the_mean_size": 9.8, "mean_absolute_difference_in_changes_between_members_as_percent_of_their_mean_size": 64.4}, "CCSD(T) against ωB97M-V": {"on_each_member's_sign": {"agree": 2, "disagree": 0}, "on_each_pair's_order": {"agree": 1, "disagree": 0}, "mean_difference": 8.25, "mean_absolute_difference_as_percent_of_the_mean_size": 18.4, "mean_absolute_difference_in_changes_between_members_as_percent_of_their_mean_size": 1.1}}}, {"quantity": "the path's highest free energy above the separate reactants at 25 °C, in kJ/mol", "methods_and_checks": ["Each cluster is a free molecule, whose name gives the bond that breaks after a dash, or as atoms 1 and 2 of its SMILES, and one step's rate isn't a film's etch rate. The functionals' values are def2-TZVPD single points by PySCF 2.15.1, in SMD water unless another continuum is named, on B3LYP-D4's structures, which a learned potential proposed, and with B3LYP-D4's vibrations. Any CCSD(T) is Psi4 1.11's DLPNO, with MP2's correction to the basis limit and ωB97M-V's solvation. The separate reactants are the cluster alone, and the etchant with its waters, each at 1 mol/L but for water, which is pure. Every method's barrier is along the path whose top is the lowest found by ωB97M-V, though it may start from a minimum beside that path, and every method's highest free energy is on that same path, which needn't be the lowest by the other methods. These calculations missed their check against measurements. ωB97M-V's barriers are 13 kJ/mol (17%) off on average for molecules in water, and order 49 of 53 clearly different pairs rightly, but its differences are about as far off as the measured ones are large. Against films' etch rates it's 27 kJ/mol (30%) off for Si, Ge and their compounds, and 44 (54%) too low for metals' oxides. It orders only 24 of 35 clear pairs of films rightly, and wrongly makes nitride faster than silica in dilute HF, and Ge slower than Si in H₂O₂.", "The etchant's parts start together, and the cost of bringing them together from a dilute bath is left out."], "members": [{"member": "Si(OH)₃–OSi(OH)₃", "ωB97M-V": 58.0, "PBE0-D3(BJ)": 58.3, "r²SCAN-D4": 52.3, "LC-ωPBE-D3(BJ)": 63.3, "CCSD(T)": 66.4, "ωB97M-V in C-PCM": 54.9}, {"member": "Si(OH)₃–OB(OH)₂", "ωB97M-V": 57.1, "PBE0-D3(BJ)": 58.5, "r²SCAN-D4": 53.3, "LC-ωPBE-D3(BJ)": 62.0, "ωB97M-V in C-PCM": 54.6}, {"member": "Si(OH)₃–OB(OH)₃⁻", "ωB97M-V": 12.7, "PBE0-D3(BJ)": 13.8, "r²SCAN-D4": 7.8, "LC-ωPBE-D3(BJ)": 19.2, "ωB97M-V in C-PCM": -10.2}, {"member": "Si(OH)₃–OPO(OH)₂", "ωB97M-V": 31.8, "PBE0-D3(BJ)": 29.6, "r²SCAN-D4": 25.2, "LC-ωPBE-D3(BJ)": 34.6, "CCSD(T)": 39.9, "ωB97M-V in C-PCM": 40.1}, {"member": "Si(OH)₃–OAs(OH)₂", "ωB97M-V": 50.6, "PBE0-D3(BJ)": 52.6, "r²SCAN-D4": 47.1, "LC-ωPBE-D3(BJ)": 53.9, "ωB97M-V in C-PCM": 52.2}, {"member": "Si(OH)₃–OGe(OH)₃", "ωB97M-V": 56.8, "PBE0-D3(BJ)": 55.7, "r²SCAN-D4": 50.1, "LC-ωPBE-D3(BJ)": 60.9, "ωB97M-V in C-PCM": 67.1}], "agreement": {"margin": 4.0, "all methods": {"on_each_member's_sign": {"agree": 5, "disagree": 1}, "on_each_pair's_order": {"agree": 9, "disagree": 0, "too_close_to_tell": 6}}, "PBE0-D3(BJ) against ωB97M-V": {"on_each_member's_sign": {"agree": 6, "disagree": 0}, "on_each_pair's_order": {"agree": 11, "disagree": 0, "too_close_to_tell": 4}, "mean_difference": 0.25, "mean_absolute_difference_as_percent_of_the_mean_size": 3.0, "mean_absolute_difference_in_changes_between_members_as_percent_of_their_mean_size": 9.5}, "r²SCAN-D4 against ωB97M-V": {"on_each_member's_sign": {"agree": 6, "disagree": 0}, "on_each_pair's_order": {"agree": 11, "disagree": 0, "too_close_to_tell": 4}, "mean_difference": -5.2, "mean_absolute_difference_as_percent_of_the_mean_size": 11.7, "mean_absolute_difference_in_changes_between_members_as_percent_of_their_mean_size": 8.2}, "LC-ωPBE-D3(BJ) against ωB97M-V": {"on_each_member's_sign": {"agree": 6, "disagree": 0}, "on_each_pair's_order": {"agree": 12, "disagree": 0, "too_close_to_tell": 3}, "mean_difference": 4.48, "mean_absolute_difference_as_percent_of_the_mean_size": 10.1, "mean_absolute_difference_in_changes_between_members_as_percent_of_their_mean_size": 8.2}, "ωB97M-V in C-PCM against ωB97M-V": {"on_each_member's_sign": {"agree": 5, "disagree": 1}, "on_each_pair's_order": {"agree": 10, "disagree": 0, "too_close_to_tell": 5}, "mean_difference": -1.38, "mean_absolute_difference_as_percent_of_the_mean_size": 18.2, "mean_absolute_difference_in_changes_between_members_as_percent_of_their_mean_size": 66.2}, "CCSD(T) against ωB97M-V": {"on_each_member's_sign": {"agree": 2, "disagree": 0}, "on_each_pair's_order": {"agree": 1, "disagree": 0}, "mean_difference": 8.25, "mean_absolute_difference_as_percent_of_the_mean_size": 18.4, "mean_absolute_difference_in_changes_between_members_as_percent_of_their_mean_size": 1.1}}}]}